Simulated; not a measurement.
{"subject": "Diffusion of O as an interstitial along the (114)[1-10] symmetric tilt boundary of MoSi2 (C11b)", "series": ["Interstitials diffusing along the (114)[1-10] symmetric tilt boundary of MoSi2 (C11b), in which the moving element changes", "Diffusion of O as an interstitial along grain boundaries of MoSi2 (C11b), in which the boundary changes"], "method": "Plane-wave PAW r²SCAN, at a cutoff of 540 eV, with no spin–orbit coupling, zero-point energy, tunnelling or entropy. The periodic cell has 144 sites and one defect, 9.1 Å from its images. Its size is fixed, as are the atoms at its second boundary, 12.0 Å away. The perfect crystal's cell has 81 sites, and meshes that are about as dense. The perfect crystal's lowest form was also relaxed in r²SCAN in a cell of 432 sites. That changes its lowest energy by -0.08 eV in r²SCAN, -0.08 eV in PBEsol and -0.08 eV in RPBE, and the segregation energies count from there. The perfect crystal's barriers are still the smaller cell's. A learned potential proposed the defect's forms and the hops between them, some of several atoms at once, within about 4.5 Å of the boundary. An optimiser of ours then relaxed on r²SCAN's forces the forms that might be lowest, and the forms and saddles of the lowest routes, aiming at 0.03 eV/Å, on 4 k-points and with a Gaussian smearing of 0.25 eV. Those runs had no spin. For some lesser hop it found only a path that stays under the route's top, and no saddle. Hops in which atoms pass from site to site in a ring round the cell, or that take an antisite about half its width from the rest of the defect, were left out. Each relaxed hop was traced from end to end, in steps that move no atom by more than about 1 Å, so a short one may have no points but its ends and its top. No frequencies were calculated. Each energy is a single point on 29 k-points, with a search for lower electronic states, extrapolated from a smearing of 0.15 eV. There the program solves a few k-points and interpolates to the rest, and the search's trials take a coarser mesh. The other methods are such single points on r²SCAN's deciding structures, on 29 k-points, scaled to their own volume of MoSi2: PBEsol (510 eV, lengths × 0.9978) and RPBE (510 eV, lengths × 1.0101). Lengths, charges and moments are r²SCAN's. A route is a chain of hops that carries O on without end, at least partly along the named direction, and its migration barrier is its highest point over that defect's lowest form. Each migration barrier counts from the lowest state in its own cell, so where the boundary binds the mover it can have a higher one than the crystal and still carry more.", "known_errors": "In random cases without a gap, a second search, twice as hard and on another potential, changed the easiest direction's value by 0.03 eV on average (2% of the mean value), and by over 0.1 eV in 4 of 32, and the other direction's by 0.02 eV on average (1% of the mean value), and by over 0.1 eV in 3 of 32. In tests, mostly of metals' grain boundaries, a new search in a cell of about twice the area changed the easiest direction's value by 0.15 eV on average (8% of the mean value), and by over 0.1 eV in 7 of 12, and the other direction's by 0.13 eV on average (6% of the mean value), and by over 0.1 eV in 3 of 11. One ordered boundary or interface at 0 K isn't a real one, which is more disordered and has many routes. In MoSi2 and WSi2 a defect's energy can converge slowly with the cell's size. So a weak binding's sign may differ at a lower coverage. ", "lab_check": "Too few measurements could be compared to pass or fail our migration barriers in conducting compounds. The mean error of r²SCAN was 1.56 eV for 3 loosely measured activation energies of guests in films of TiN (205% of their size, with all of ours too high). Such measurements disagree widely, and a film may have open gaps between its grains.", "clean_boundary": {"method": "r²SCAN", "crystal": "C11b", "disorientation_deg": 81.73, "energy_J_m2": 1.927, "excess_volume_A": 0.18, "work_of_separation_J_m2": 3.55, "roomiest_hole_radius_A": 2.0, "roomiest_hole_radius_in_the_bulk_A": 1.73, "repeat_in_coincidence_cells": 1, "found_by": "A search of 1,201 trials on interatomic potentials, ranked by the learned PET-MAD, varied the grains' slide, the boundary's number of atoms and its repeat, at the crystal's composition. r²SCAN relaxed the lowest candidates, and this is the lowest of those that ended soundly, or the simplest that ties with it."}, "in_the_perfect_crystal": [{"defect": "O as an interstitial", "searched": {"PET-MAD": {"starts": 34, "forms": 5, "paths": 188}, "r²SCAN": {"forms": 4, "paths": 18, "further_tops_looked_at": 24}}, "forms": [{"form": "A", "O": {"neighbours_A": {"Si": [1.79, 1.79], "Mo": [2.04, 2.04]}, "next_atom_beyond_those_A": 2.54, "Voronoi_volume_A3": 8.7, "Bader_charge_e": -1.67}, "over_the_lowest_form_eV": {"r²SCAN": 0.0}}, {"form": "B", "O": {"neighbours_A": {"Si": [1.6, 1.74], "Mo": [1.98]}, "next_atom_beyond_those_A": 2.5, "Voronoi_volume_A3": 9.4, "Bader_charge_e": -1.72}, "over_the_lowest_form_eV": {"r²SCAN": 0.14}}], "main_hops": [{"hop": 1, "between_forms": ["B", "B"], "atoms_that_move_A": [["O", 0.9]], "O_at_the_top": {"neighbours_A": {"Si": [1.62, 1.92, 1.95], "Mo": [1.99]}, "next_atom_beyond_those_A": 2.79, "Voronoi_volume_A3": 9.2, "Bader_charge_e": -1.74}, "top_over_its_two_ends_eV": {"r²SCAN": [0.05, 0.05]}, "top_over_the_lowest_form_eV": {"r²SCAN": 0.18}}, {"hop": 2, "between_forms": ["B", "A"], "atoms_that_move_A": [["O", 1.44]], "O_at_the_top": {"neighbours_A": {"Si": [1.83, 1.83, 1.88], "Mo": [2.02]}, "next_atom_beyond_those_A": 2.55, "Voronoi_volume_A3": 9.0, "Bader_charge_e": -1.74}, "top_over_its_two_ends_eV": {"r²SCAN": [0.72, 0.86]}, "top_over_the_lowest_form_eV": {"r²SCAN": 0.86}}], "lowest_route_in_any_direction": {"hops_in_a_repeat": 3, "repeat_A": 3.2, "highest_hop": 2, "migration_barrier_eV": {"r²SCAN": 0.86, "PBEsol": 0.87, "RPBE": 0.82}}}], "at_the_boundary": [{"defect": "O as an interstitial", "searched": {"PET-MAD": {"starts": 175, "forms": 74, "paths": 686}, "r²SCAN": {"forms": 10, "paths": 6, "further_tops_looked_at": 28}}, "forms": [{"form": "A", "O": {"height_A": 0.13, "neighbours_A": {"Si": [1.66, 1.73, 1.92]}, "next_atom_beyond_those_A": 2.4, "Voronoi_volume_A3": 10.5, "Bader_charge_e": -1.81}, "over_the_lowest_form_eV": {"r²SCAN": 0.0}}, {"form": "B", "O": {"height_A": 0.47, "neighbours_A": {"Si": [1.68, 1.73], "Mo": [2.05]}, "next_atom_beyond_those_A": 2.51, "Voronoi_volume_A3": 10.1, "Bader_charge_e": -1.7}, "over_the_lowest_form_eV": {"r²SCAN": 0.81}}, {"form": "C", "O": {"height_A": 0.37, "neighbours_A": {"Si": [1.72, 1.74], "Mo": [2.19, 2.22]}, "next_atom_beyond_those_A": 2.91, "Voronoi_volume_A3": 11.2, "Bader_charge_e": -1.64}, "atoms_between_sites": ["O", "Si"], "host_atoms_well_off_their_sites": 1, "over_the_lowest_form_eV": {"r²SCAN": 0.81}}, {"form": "D", "O": {"height_A": 0.49, "neighbours_A": {"Si": [1.74, 1.75], "Mo": [2.08, 2.17]}, "next_atom_beyond_those_A": 2.67, "Voronoi_volume_A3": 10.5}, "over_the_lowest_form_eV": {"r²SCAN": 0.85}}, {"form": "E", "O": {"height_A": 0.84, "neighbours_A": {"Si": [1.73, 1.77], "Mo": [2.11, 2.12]}, "next_atom_beyond_those_A": 2.62, "Voronoi_volume_A3": 10.1, "Bader_charge_e": -1.66}, "over_the_lowest_form_eV": {"r²SCAN": 0.97}}, {"form": "F", "O": {"height_A": 0.89, "neighbours_A": {"Si": [1.73, 1.79, 1.94], "Mo": [2.09]}, "next_atom_beyond_those_A": 2.82, "Voronoi_volume_A3": 10.1, "Bader_charge_e": -1.74}, "over_the_lowest_form_eV": {"r²SCAN": 1.01}}, {"form": "G", "O": {"height_A": 0.95, "neighbours_A": {"Si": [1.63]}, "next_atom_beyond_those_A": 2.01, "Voronoi_volume_A3": 11.6, "Bader_charge_e": -1.48}, "over_the_lowest_form_eV": {"r²SCAN": 1.93}}], "main_hops": [{"hop": 1, "between_forms": ["A", "C"], "atoms_that_move_A": [["O", 1.51]], "O_at_the_top": {"height_A": 0.11, "neighbours_A": {"Si": [1.67, 1.68]}, "next_atom_beyond_those_A": 2.3, "Voronoi_volume_A3": 11.5, "Bader_charge_e": -1.68}, "top_over_its_two_ends_eV": {"r²SCAN": [1.19, 0.38]}, "top_over_the_lowest_form_eV": {"r²SCAN": 1.19}}, {"hop": 2, "between_forms": ["E", "F"], "atoms_that_move_A": [["O", 1.01]], "O_at_the_top": {"height_A": 0.87, "neighbours_A": {"Si": [1.79, 1.82, 2.05], "Mo": [2.1]}, "next_atom_beyond_those_A": 2.51, "Voronoi_volume_A3": 10.4, "Bader_charge_e": -1.68}, "top_over_its_two_ends_eV": {"r²SCAN": [0.32, 0.28]}, "top_over_the_lowest_form_eV": {"r²SCAN": 1.29}}, {"hop": 3, "between_forms": ["C", "D"], "atoms_that_move_A": [["O", 1.58], ["Si", 1.3]], "O_at_the_top": {"height_A": 0.38, "neighbours_A": {"Si": [1.66]}, "next_atom_beyond_those_A": 2.08, "Voronoi_volume_A3": 11.3, "Bader_charge_e": -1.53}, "top_over_its_two_ends_eV": {"r²SCAN": [0.87, 0.83]}, "top_over_the_lowest_form_eV": {"r²SCAN": 1.69}}, {"hop": 4, "between_forms": ["F", "B"], "atoms_that_move_A": [["O", 1.7]], "O_at_the_top": {"height_A": 0.16, "neighbours_A": {"Si": [1.71, 1.86, 1.97], "Mo": [2.09]}, "next_atom_beyond_those_A": 2.68, "Voronoi_volume_A3": 10.1}, "top_over_its_two_ends_eV": {"r²SCAN": [0.74, 0.94]}, "top_over_the_lowest_form_eV": {"r²SCAN": 1.75}}, {"hop": 5, "between_forms": ["G", "E"], "atoms_that_move_A": [["O", 1.58]], "O_at_the_top": {"height_A": 0.88, "neighbours_A": {"Si": [1.64]}, "next_atom_beyond_those_A": 2.04, "Voronoi_volume_A3": 11.3, "Bader_charge_e": -1.48}, "top_over_its_two_ends_eV": {"r²SCAN": [0.05, 1.0]}, "top_over_the_lowest_form_eV": {"r²SCAN": 1.97}}, {"hop": 6, "between_forms": ["A", "G"], "atoms_that_move_A": [["O", 2.55]], "O_at_the_top": {"height_A": 0.43, "neighbours_A": {"Si": [1.8, 1.93], "Mo": [2.09, 2.18]}, "next_atom_beyond_those_A": 2.5, "Voronoi_volume_A3": 10.8, "Bader_charge_e": -1.53}, "top_over_its_two_ends_eV": {"r²SCAN": [2.07, 0.15]}, "top_over_the_lowest_form_eV": {"r²SCAN": 2.07}}], "lowest_route_along_[1-10]": {"hops_in_a_repeat": 3, "repeat_A": {"[1-10]": 4.53, "[22-1]": 0.0}, "highest_hop": 3, "migration_barrier_eV": {"r²SCAN": 1.69, "PBEsol": 1.59, "RPBE": 1.58}}, "lowest_route_along_[22-1]": {"hops_in_a_repeat": 5, "repeat_A": {"[1-10]": 2.26, "[22-1]": 5.98}, "highest_hop": 6, "migration_barrier_eV": {"r²SCAN": 2.07, "PBEsol": 1.84, "RPBE": 1.86}}}], "result": {"in the perfect crystal": {"migration_barrier_eV": {"r²SCAN": 0.86, "PBEsol": 0.87, "RPBE": 0.82}}, "along [1-10]": {"migration_barrier_eV": {"r²SCAN": 1.69, "PBEsol": 1.59, "RPBE": 1.58}}, "along [22-1]": {"migration_barrier_eV": {"r²SCAN": 2.07, "PBEsol": 1.84, "RPBE": 1.86}}, "segregation_energy_eV_negative_if_bound": {"r²SCAN": -2.77, "PBEsol": -2.48, "RPBE": -2.51}, "easiest_top_over_the_lowest_state_in_the_perfect_crystal_eV": {"r²SCAN": -1.08, "PBEsol": -0.89, "RPBE": -0.93}, "easiest_direction_less_the_perfect_crystal_eV": {"r²SCAN": 0.83, "PBEsol": 0.72, "RPBE": 0.77}, "agreement": "The methods agree on the sign. In r²SCAN, PBEsol and RPBE the migration barrier is higher along the boundary. They span 0.11 eV, or 13% of the largest.", "with_the_segregation_energy_counted": {"about": "That difference plus the segregation energy is the change in the activation energy of the flux that this defect carries, while it's dilute and in equilibrium with the perfect crystal. A strongly bound one soon fills its sites, and then gains less. Another defect may carry more.", "easiest_direction_less_the_perfect_crystal_eV": {"r²SCAN": -1.94, "PBEsol": -1.76, "RPBE": -1.74}, "agreement": "The methods agree on the sign. In r²SCAN, PBEsol and RPBE that flux has a lower activation energy along the boundary. They span 0.20 eV, or 10% of the largest."}, "log10_rates": {"about": "The common logarithm of (kT/h) exp(−E/kT), per second, with that migration barrier as E. The prefactor is assumed, and entropies and correlation are left out, so it may be off by a few powers of ten. It's for a defect that is already there.", "at_100_C": {"easiest direction": {"r²SCAN": -9.9, "PBEsol": -8.6, "RPBE": -8.4, "spread": 1.5}, "perfect crystal": {"r²SCAN": 1.3, "PBEsol": 1.1, "RPBE": 1.8, "spread": 0.7}}, "at_400_C": {"easiest direction": {"r²SCAN": 0.5, "PBEsol": 1.2, "RPBE": 1.3, "spread": 0.8}, "perfect crystal": {"r²SCAN": 6.7, "PBEsol": 6.6, "RPBE": 7.0, "spread": 0.4}}}}, "structures": {"of": "O as an interstitial, at the boundary, relaxed in r²SCAN", "cell_A": [[6.792, -5.9819, 0.0], [6.792, 5.9819, 0.0], [0.0, 0.0, 24.0344]], "boundary_at_z_A": 12.02, "symbols": "Si Mo Si Si Si Si Mo Si Si Mo Si Si Si Si Mo Si Si Mo Si Si Si Si Mo Si Mo Si Si Mo Si Si Mo Si Si Mo Si Si Mo Si Si Mo Si Si Mo Si Si Mo Si Si Mo Si Si Mo Si Si Mo Si Si Mo Si Si Mo Si Si Mo Mo Si Si Mo Si Si Mo Si Si Mo Si Si Mo Si Si Mo Si Si Mo Si Si Mo Si Si Mo Si Si Mo Si Si Mo Si Si Mo Si Si Mo Si Si Mo Mo Si Si Mo Si Si Mo Si Si Mo Si Si Mo Si Si Mo Si Si Mo Si Si Mo Si Si Mo Si Si Mo Si Si Mo Si Si Mo Si Si Mo Si Si Mo O", "lowest_form_A": [[0.8, 2.63, 0.24], [0.06, 5.03, 0.49], [2.66, 1.52, 0.98], [2.45, 4.25, 1.65], [2.05, 0.12, 22.04], [-0.24, 3.44, 22.35], [-0.24, 0.86, 22.92], [2.27, 4.42, 23.31], [5.33, 2.63, 0.24], [4.58, 5.03, 0.49], [7.18, 1.52, 0.98], [6.98, 4.25, 1.65], [6.58, 0.12, 22.04], [4.29, 3.44, 22.35], [4.29, 0.86, 22.92], [6.79, 4.42, 23.31], [9.86, 2.63, 0.24], [9.11, 5.03, 0.49], [11.71, 1.52, 0.98], [11.51, 4.25, 1.65], [11.11, 0.12, 22.04], [8.82, 3.44, 22.35], [8.82, 0.86, 22.92], [11.32, 4.42, 23.31], [0.25, 0.78, 2.05], [0.17, 3.35, 2.55], [0.22, 5.93, 3.0], [2.46, 2.51, 3.5], [2.47, 5.08, 4.04], [0.2, 1.65, 4.47], [0.21, 4.21, 4.96], [2.46, 0.79, 5.49], [2.47, 3.36, 5.96], [-2.06, 5.93, 6.44], [0.2, 2.52, 6.96], [0.2, 5.09, 7.44], [2.46, 1.64, 7.93], [2.46, 4.24, 8.44], [0.2, 0.79, 8.9], [0.18, 3.34, 9.29], [0.2, 5.85, 10.0], [2.43, 2.55, 10.31], [2.52, 5.13, 10.86], [0.01, 1.64, 11.31], [1.86, 3.39, 12.41], [2.23, 0.94, 12.52], [-0.31, 4.59, 13.17], [-0.17, 1.59, 13.75], [2.05, 5.2, 14.14], [2.08, 2.6, 14.63], [2.07, 0.03, 15.04], [-0.19, 3.46, 15.56], [-0.2, 0.87, 16.11], [2.07, 4.32, 16.54], [2.06, 1.76, 17.04], [-0.2, 5.18, 17.55], [-0.2, 2.61, 18.01], [4.32, 0.05, 18.5], [2.06, 3.46, 19.04], [2.06, 0.89, 19.5], [-0.2, 4.34, 19.99], [-0.2, 1.74, 20.5], [2.05, 5.2, 20.94], [2.07, 2.63, 21.44], [4.77, 0.78, 2.05], [4.7, 3.35, 2.55], [4.74, 5.93, 3.0], [6.99, 2.51, 3.5], [7.0, 5.08, 4.04], [4.73, 1.65, 4.48], [4.74, 4.21, 4.98], [7.0, 0.79, 5.49], [6.99, 3.36, 5.96], [2.47, 5.93, 6.44], [4.73, 2.52, 6.99], [4.73, 5.09, 7.46], [6.99, 1.65, 7.95], [6.99, 4.24, 8.46], [4.73, 0.79, 8.89], [4.71, 3.36, 9.39], [4.74, 5.87, 10.02], [7.03, 2.55, 10.32], [7.03, 5.13, 10.91], [4.52, 1.58, 11.26], [6.0, 3.35, 12.26], [6.72, 0.97, 12.54], [4.18, 4.49, 13.02], [4.36, 1.72, 13.66], [6.56, 5.15, 14.12], [6.63, 2.62, 14.58], [6.6, 0.07, 15.11], [4.33, 3.46, 15.55], [4.32, 0.9, 16.08], [6.6, 4.31, 16.53], [6.59, 1.77, 17.03], [4.33, 5.19, 17.54], [4.33, 2.62, 18.01], [8.85, 0.05, 18.51], [6.59, 3.46, 19.04], [6.59, 0.9, 19.5], [4.33, 4.34, 19.99], [4.32, 1.74, 20.5], [6.58, 5.19, 20.94], [6.6, 2.63, 21.44], [9.3, 0.78, 2.05], [9.23, 3.35, 2.55], [9.27, 5.93, 3.0], [11.52, 2.51, 3.5], [11.52, 5.08, 4.04], [9.26, 1.65, 4.48], [9.26, 4.21, 4.98], [11.52, 0.79, 5.49], [11.52, 3.36, 5.96], [7.0, 5.92, 6.45], [9.26, 2.52, 6.99], [9.25, 5.09, 7.46], [11.51, 1.64, 7.93], [11.51, 4.25, 8.45], [9.26, 0.78, 8.89], [9.25, 3.35, 9.39], [9.26, 5.87, 10.0], [11.56, 2.53, 10.29], [11.5, 5.15, 10.86], [9.06, 1.56, 11.28], [10.53, 3.34, 12.23], [11.29, 0.94, 12.52], [8.68, 4.44, 13.01], [8.88, 1.71, 13.67], [11.1, 5.18, 14.08], [11.18, 2.62, 14.56], [11.13, 0.04, 15.05], [8.87, 3.47, 15.54], [8.87, 0.91, 16.09], [11.13, 4.32, 16.52], [11.12, 1.76, 17.02], [8.86, 5.18, 17.54], [8.86, 2.62, 18.0], [13.38, 0.05, 18.51], [11.12, 3.46, 19.03], [11.12, 0.9, 19.5], [8.86, 4.34, 19.99], [8.85, 1.74, 20.5], [11.11, 5.2, 20.94], [11.12, 2.63, 21.43], [0.14, 3.36, 12.15]], "top_of_the_easiest_route_A": [[0.8, 2.63, 0.24], [0.06, 5.03, 0.49], [2.66, 1.52, 0.98], [2.45, 4.25, 1.65], [2.05, 0.12, 22.04], [-0.24, 3.44, 22.35], [-0.24, 0.86, 22.92], [2.27, 4.42, 23.31], [5.33, 2.63, 0.24], [4.58, 5.03, 0.49], [7.18, 1.52, 0.98], [6.98, 4.25, 1.65], [6.58, 0.12, 22.04], [4.29, 3.44, 22.35], [4.29, 0.86, 22.92], [6.79, 4.42, 23.31], [9.86, 2.63, 0.24], [9.11, 5.03, 0.49], [11.71, 1.52, 0.98], [11.51, 4.25, 1.65], [11.11, 0.12, 22.04], [8.82, 3.44, 22.35], [8.82, 0.86, 22.92], [11.32, 4.42, 23.31], [0.28, 0.76, 2.06], [0.2, 3.33, 2.54], [0.26, 5.9, 2.99], [2.51, 2.47, 3.5], [2.53, 5.04, 4.03], [0.26, 1.6, 4.47], [0.28, 4.16, 4.97], [2.55, 0.72, 5.49], [2.55, 3.29, 5.94], [-1.97, 5.86, 6.45], [0.31, 2.4, 6.93], [0.3, 5.01, 7.43], [2.58, 1.56, 7.94], [2.57, 4.13, 8.39], [0.35, 0.7, 8.93], [0.28, 3.27, 9.31], [0.39, 5.79, 9.96], [2.57, 2.41, 10.3], [2.66, 4.94, 10.76], [-0.38, 0.92, 11.56], [0.74, 3.04, 11.68], [2.0, 1.0, 12.6], [-0.44, 4.56, 13.15], [-0.31, 1.88, 13.7], [1.93, 5.3, 14.2], [1.98, 2.67, 14.62], [1.96, 0.12, 15.06], [-0.31, 3.56, 15.54], [-0.3, 0.97, 16.07], [1.98, 4.41, 16.54], [1.98, 1.83, 17.03], [-0.28, 5.25, 17.55], [-0.27, 2.67, 18.02], [4.26, 0.1, 18.5], [2.01, 3.51, 19.04], [2.01, 0.93, 19.5], [-0.24, 4.37, 19.99], [-0.24, 1.77, 20.5], [2.03, 5.22, 20.94], [2.05, 2.65, 21.44], [4.81, 0.76, 2.06], [4.73, 3.32, 2.55], [4.79, 5.9, 2.99], [7.04, 2.47, 3.5], [7.06, 5.04, 4.04], [4.79, 1.61, 4.47], [4.81, 4.16, 4.98], [7.08, 0.73, 5.48], [7.08, 3.29, 5.95], [2.56, 5.86, 6.44], [4.83, 2.43, 6.98], [4.84, 5.0, 7.44], [7.11, 1.57, 7.94], [7.1, 4.13, 8.43], [4.87, 0.69, 8.9], [4.81, 3.25, 9.39], [4.85, 5.74, 9.99], [7.08, 2.42, 10.33], [7.29, 4.88, 10.85], [4.44, 1.34, 11.3], [5.86, 3.38, 12.1], [6.52, 1.03, 12.63], [4.14, 4.54, 13.14], [4.19, 1.81, 13.66], [6.45, 5.3, 14.0], [6.49, 2.72, 14.57], [6.48, 0.15, 15.09], [4.24, 3.55, 15.56], [4.24, 0.97, 16.07], [6.5, 4.4, 16.51], [6.5, 1.84, 17.04], [4.26, 5.25, 17.55], [4.26, 2.67, 18.02], [8.79, 0.1, 18.52], [6.54, 3.51, 19.03], [6.54, 0.94, 19.5], [4.29, 4.37, 19.99], [4.29, 1.77, 20.5], [6.56, 5.22, 20.93], [6.57, 2.65, 21.44], [9.34, 0.77, 2.06], [9.26, 3.33, 2.55], [9.31, 5.9, 3.0], [11.57, 2.47, 3.5], [11.59, 5.04, 4.04], [9.32, 1.61, 4.47], [9.34, 4.16, 4.98], [11.61, 0.73, 5.49], [11.61, 3.3, 5.96], [7.09, 5.85, 6.45], [9.36, 2.43, 6.98], [9.36, 5.0, 7.47], [11.65, 1.56, 7.94], [11.62, 4.14, 8.43], [9.42, 0.69, 8.89], [9.37, 3.24, 9.41], [9.46, 5.78, 10.1], [11.68, 2.41, 10.34], [11.85, 4.94, 10.88], [8.96, 1.36, 11.28], [10.41, 3.39, 12.1], [10.99, 1.02, 12.65], [8.64, 4.52, 13.09], [8.72, 1.78, 13.69], [10.96, 5.26, 14.07], [11.0, 2.72, 14.57], [10.99, 0.14, 15.09], [8.74, 3.56, 15.54], [8.76, 0.99, 16.11], [11.02, 4.4, 16.51], [11.05, 1.85, 17.04], [8.78, 5.25, 17.54], [8.78, 2.67, 18.01], [13.32, 0.1, 18.49], [11.06, 3.51, 19.04], [11.07, 0.94, 19.5], [8.82, 4.37, 19.99], [8.82, 1.77, 20.5], [11.08, 5.22, 20.94], [11.1, 2.65, 21.44], [1.57, 4.29, 12.4]]}, "run_times": ["search for forms and paths on the learned potential PET-MAD, 3 runs (82 to 145 atoms): 36 to 4,091 s each on 16 vCPUs (AMD EPYC, Intel Xeon).", "r²SCAN relaxations of forms, paths and saddles in the DFT code, 67 runs (82 to 145 atoms): 63 to 7,536 s each on 8 vCPUs (AMD EPYC, AMD EPYC 9755, Intel Xeon).", "search for forms and paths on the learned potential PET-MAD, 44 runs (82 to 145 atoms): 1 to 3,069 s each on 8 vCPUs (AMD EPYC, AMD EPYC 9755, Intel Xeon).", "r²SCAN relaxations of forms, paths and saddles in the DFT code, 4 runs (82 to 145 atoms): 1,279 to 3,610 s each on 32 vCPUs (AMD EPYC 9755, Intel Xeon).", "r²SCAN single point, with a search for lower electronic states, in the DFT code, 15 runs (145 to 433 atoms): 29 to 83 s each on one H100.", "PBEsol stresses of the perfect crystal, for its lattice, in the DFT code (3 atoms): 20 s on 16 vCPUs (AMD EPYC).", "PBEsol single point, with a search for lower electronic states, in the DFT code, 5 runs (145 to 433 atoms): 19 to 42 s each on one H100.", "RPBE stresses of the perfect crystal, for its lattice, in the DFT code (3 atoms): 19 s on 16 vCPUs (AMD EPYC).", "RPBE single point, with a search for lower electronic states, in the DFT code, 5 runs (145 to 433 atoms): 20 to 42 s each on one H100.", "r²SCAN single point, with a search for lower electronic states, in the DFT code (144 atoms): 24 s on one H200.", "PBEsol single point, with a search for lower electronic states, in the DFT code (144 atoms): 17 s on one H200.", "RPBE single point, with a search for lower electronic states, in the DFT code (144 atoms): 18 s on one H200.", "r²SCAN single point, with a search for lower electronic states, in the DFT code, 6 runs (81 to 82 atoms): 327 to 573 s each on 8 vCPUs (AMD EPYC, Intel Xeon).", "PBEsol single point, with a search for lower electronic states, in the DFT code, 4 runs (81 to 82 atoms): 200 to 253 s each on 8 vCPUs (AMD EPYC, Intel Xeon).", "RPBE single point, with a search for lower electronic states, in the DFT code, 4 runs (81 to 82 atoms): 152 to 261 s each on 8 vCPUs (AMD EPYC, Intel Xeon).", "r²SCAN relaxation (82 atoms): 105 s on 8 vCPUs (AMD EPYC).", "rev-vdW-DF2 stresses of the perfect crystal, for its lattice, in the DFT code (3 atoms): 36 s on 16 vCPUs (Intel Xeon).", "rev-vdW-DF2 single point, with a search for lower electronic states, in the DFT code, 2 runs (81 to 82 atoms): 183 to 313 s each on 8 vCPUs (AMD EPYC, Intel Xeon).", "r²SCAN relaxation (433 atoms): 20 s on one H100.", "rev-vdW-DF2 single point, with a search for lower electronic states, in the DFT code, 2 runs (432 to 433 atoms): 29 to 45 s each on one H100."]}